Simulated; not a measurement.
{"series": "Adsorption of AlCl3 on H-ended (100) faces", "what_changes": "the semiconductor", "about": "These values are gathered from the members' own records, and the series may have further members that aren't given here. A pair of members is compared in the methods that have both. The methods disagree on it if two put it in opposite orders, each by more than any stated margin, and it's otherwise too close to tell if one is within that margin. Signs are counted likewise. A percentage is null where the mean size is within the margin. Agreement between methods doesn't show that they're right.", "quantities": [{"quantity": "adsorption energy, in eV", "methods_and_checks": ["Plane-wave PAW DFT, with one adsorbate in a periodic slab's cell. A learned potential proposed the poses, r²SCAN+rVV10 relaxed the best, and the other functionals took its lowest structure, which they relaxed again on metals and left as it was elsewhere, so another form may be lower in them. Each value is for the lowest structure found in which the adsorbate stays whole, counted from the clean slab and the free adsorbate, and is negative for binding. A member that reacted in every start, or in effect in its lowest structure, is missing. Reactions weren't searched for and no barrier was calculated, so a member with no remark on a lower product may be only metastable too. Members can also differ in their cell, as each one's coverage shows, and unlike surfaces in their slab's thickness and in how fully they're ended."], "members": [{"member": "diamond(100)-(2×1), with one H on each dimer atom", "note": "1.0 per nm²; no bond to the surface; counted from the monomer, though its vapour can be largely dimers; its class is unchecked against measurements", "r²SCAN+rVV10": -0.47, "rev-vdW-DF2": -0.39, "RPBE-D3": -0.43, "HSE06-D3": -0.53, "ωB97M-V": -0.53}, {"member": "Si(100)-(2×1), with one H on each dimer atom", "note": "0.8 per nm²; Al bonded to the surface's H at 1.80 Å; counted from the monomer, though its vapour can be largely dimers; its class is unchecked against measurements", "r²SCAN+rVV10": -0.74, "rev-vdW-DF2": -0.69, "RPBE-D3": -0.66, "HSE06-D3": -0.93, "ωB97M-V": -0.81}, {"member": "Si₀.₅Ge₀.₅(100)-(2×1), with one H on each dimer atom", "note": "0.8 per nm²; Al bonded to the surface's H at 1.80 Å; counted from the monomer, though its vapour can be largely dimers; its class is unchecked against measurements", "r²SCAN+rVV10": -0.82, "rev-vdW-DF2": -0.77, "RPBE-D3": -0.78, "HSE06-D3": -0.99, "ωB97M-V": -0.85}, {"member": "Ge(100)-(2×1), with one H on each dimer atom", "note": "0.8 per nm²; Al bonded to the surface's H at 1.78 Å; counted from the monomer, though its vapour can be largely dimers; its class is unchecked against measurements", "r²SCAN+rVV10": -0.87, "rev-vdW-DF2": -0.79, "RPBE-D3": -0.8, "HSE06-D3": -1.05, "ωB97M-V": -0.91}, {"member": "InP(100)-(2×2), ending in P dimers with one H each", "note": "0.7 per nm²; Al bonded to the surface's P at 2.39 Å; counted from the monomer, though its vapour can be largely dimers; its class is unchecked against measurements", "r²SCAN+rVV10": -1.83, "rev-vdW-DF2": -1.64, "RPBE-D3": -1.69, "HSE06-D3": -2.08, "ωB97M-V": -1.89}], "agreement": {"margin": 0.05, "all methods": {"on_each_member's_sign": {"agree": 5, "disagree": 0}, "on_each_pair's_order": {"agree": 8, "disagree": 0, "too_close_to_tell": 2}}, "rev-vdW-DF2 against r²SCAN+rVV10": {"on_each_member's_sign": {"agree": 5, "disagree": 0}, "on_each_pair's_order": {"agree": 9, "disagree": 0, "too_close_to_tell": 1}, "mean_difference": 0.09, "mean_absolute_difference_as_percent_of_the_mean_size": 9.5, "mean_absolute_difference_in_changes_between_members_as_percent_of_their_mean_size": 10.9}, "RPBE-D3 against r²SCAN+rVV10": {"on_each_member's_sign": {"agree": 5, "disagree": 0}, "on_each_pair's_order": {"agree": 9, "disagree": 0, "too_close_to_tell": 1}, "mean_difference": 0.074, "mean_absolute_difference_as_percent_of_the_mean_size": 7.8, "mean_absolute_difference_in_changes_between_members_as_percent_of_their_mean_size": 8.4}, "HSE06-D3 against r²SCAN+rVV10": {"on_each_member's_sign": {"agree": 5, "disagree": 0}, "on_each_pair's_order": {"agree": 9, "disagree": 0, "too_close_to_tell": 1}, "mean_difference": -0.17, "mean_absolute_difference_as_percent_of_the_mean_size": 18.0, "mean_absolute_difference_in_changes_between_members_as_percent_of_their_mean_size": 14.0}, "ωB97M-V against r²SCAN+rVV10": {"on_each_member's_sign": {"agree": 5, "disagree": 0}, "on_each_pair's_order": {"agree": 8, "disagree": 0, "too_close_to_tell": 2}, "mean_difference": -0.052, "mean_absolute_difference_as_percent_of_the_mean_size": 5.5, "mean_absolute_difference_in_changes_between_members_as_percent_of_their_mean_size": 3.5}}}]}